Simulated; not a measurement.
{"formula": "Ti8NiRh3", "space_group": "P4/mmm", "property": "plasma frequency and Fermi velocity", "method": {"name": "r²SCAN", "program": "The DFT code and BoltzTraP2 26.3.1", "known_error": "In our tests on 28 metals, its plasma frequencies missed the measured ones by 13% in the median and were mostly too high, most of all in the magnets Fe and FeSn, at 1.7 and 2.6 times the measured."}, "notes": ["BoltzTraP2 interpolated the bands from 768 irreducible k-points. The sums over the Fermi surface are at 300 K, without spin–orbit coupling. The plasma frequency is Drude's, unscreened. All electrons are taken to have one mean free path λ, which isn't calculated. Correlations that make electrons heavier are left out."], "values": {"plasma_frequency_eV": 3.61, "rms_fermi_velocity_1e5_m_per_s": 3.99, "resistivity_times_mean_free_path_1e-16_ohm_m2": 15.4, "lowest_plasma_frequency_eV": 2.29, "highest_plasma_frequency_eV": 4.12, "resistivity_times_mean_free_path_along_best_axis_1e-16_ohm_m2": 11.9, "resistivity_times_mean_free_path_along_worst_axis_1e-16_ohm_m2": 37.5}, "structure": {"cell": {"a": 3.04, "c": 19.515}, "sites": [["Ti", "2g", 0, 0, 0.1662], ["Ti", "2g", 0, 0, 0.3293], ["Ti", "2h", 0.5, 0.5, 0.0765], ["Ti", "2h", 0.5, 0.5, 0.4185], ["Ni", "1a", 0, 0, 0], ["Rh", "1b", 0, 0, 0.5], ["Rh", "2h", 0.5, 0.5, 0.2482]], "relaxed_in": "r²SCAN", "starting_structure": "a guess, made by putting other elements into another crystal's structure, and relaxing or resizing it with learned potentials"}, "ground_state": {"method": "r²SCAN", "program": "dft", "energy_above_hull_meV_per_atom": 4, "magnetic_order": "none"}, "notes_on_the_results": {"notes": ["The plasma frequency is 4.12 eV in the ab plane and 2.29 along c, with a root mean square of 3.61. On their own k-mesh, these sums have 0.47 states per eV and atom at the Fermi level.", "The resistivity times λ is 11.9 × 10⁻¹⁶ Ω m² in the ab plane and 37.5 along c, with a harmonic mean of 15.4."]}, "run_times": {"this_property": ["r²SCAN single point with band energies (12 atoms, 242 k-points, bands at 63 k-points): 20 s on 4 vCPUs (Intel Xeon).", "r²SCAN single point with band energies, 6 runs (12 atoms, 242 k-points): from 8 s (bands at 135 k-points) to 23 s (bands at 320 k-points) on 16 vCPUs (AMD EPYC), summing to 1.8 min.", "BoltzTraP2, band interpolation and Boltzmann transport, 4 runs (12 atoms): from 3 s (12 bands, 63 irreducible k-points) to 8 s (13 bands, 768 irreducible k-points) on 4 vCPUs, summing to 20 s.", "Together these used 31 vCPU-minutes."]}}